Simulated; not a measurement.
{"material": "P-4m2 HgCdTe₂(100) [zincblende (110)] on P-3m1 CaMg₂Sb₂(10-11)", "family": "junctions of semiconductors and insulators", "design": {"substrate": "CaMg2Sb2", "film": "HgCdTe2", "fit": 1}, "method": "One abrupt interface between two stoichiometric slabs in vacuum, at 0 K, with the film strained to the substrate. Indices are on the axes of each space group's standard setting. Each crystal was relaxed beforehand in r²SCAN+rVV10 in VASP. The learned potential PET-MAD ranked its faces and endings, and with D3 chose the arrangement, and but for magnetic metals and some other magnets set the film's thinning and inner displacements and each slab's far face, which DFT holds as they are. r²SCAN+rVV10 in our DFT code (PAW, 480 eV, dipole correction) relaxed up to 6 Å on each side of the interface, and the same atoms of each slab alone, for up to three pairs of endings. The values are those of the pair with the highest work of separation less the cost of its two cuts, which is the potential's less what the bare slabs gain in DFT. Band edges are those of the unstrained bulk crystals in HSE06, plus any spin–orbit shift from r²SCAN in VASP, lined up by the atoms' potentials in each slab's middle, and followed to the interface along any field there.", "check_against_measurements": {"summary": "The valence offsets were compared with published measurements on 103 pairs, whatever face was measured, and the conduction offsets on 40, many of them derived from measured gaps. They were 0.91 and 0.93 eV off (root mean square). Half of the valence offsets were within 0.38 eV, but 19 missed by over 1 eV, and the worst by 3.9 eV. Sorted afterwards, those with a face that is said to be made neutral by a partly filled plane, or with a warning of a field, did no better than predicting no change, and those with a gap of over 6 eV were about 1.2 eV off. The work and the dipole are unchecked. About a fifth of the library was added after this comparison: most of its magnets, ordered alloys and semimetals, every crystal of over 24 atoms, and those with Pr, Nd or a noble gas.", "properties": {"valence offset": {"bar": "missed, with a mean error in a change of 0.92 eV, against a bar of 0.35 and 1.76 for predicting no change", "least_change_taken_as_resolved": "0.95 eV"}, "conduction offset": {"bar": "missed, with a mean error in a change of 0.70 eV, against a bar of 0.35 and 1.42 for predicting no change", "least_change_taken_as_resolved": "0.95 eV"}}}, "warnings": ["Spin–orbit coupling may close or invert HgCdTe₂'s gap, which these edges don't allow for, so they may be out by a few tenths of an eV.", "Under this face, HgCdTe₂'s ordered cell has planes with unlike shares of Hg and Cd, where a random alloy's are alike. So its bare levels and the values belong to this ordering and ending, and needn't be the alloy's.", "HgCdTe₂ is a small ordered cell, which stands for a crystal whose mixed atoms are usually disordered. Its gap and band edges may differ from a random one's by a few tenths of an eV.", "Nothing tests how far the two crystals would react in time, or whether this interface could be grown. Other faces, endings or oxygen contents can give very different values."], "caution": "Some of these results are doubtful; see the notes after them.", "substrate": {"formula": "CaMg2Sb2", "space_group": "P-3m1", "lattice_lengths_A": [4.652, 4.652, 7.538], "face": "(10-11)", "cells_in_the_ending": 1, "outer_planes_before_relaxing": "Mg, Sb at 0.7 Å, Ca at 1.1 Å, Sb at 1.4 Å", "on_the_relaxed_bare_face": "each element's outermost atom lies at a depth of 0.0 Å for Mg, 0.3 Å for Sb and 0.8 Å for Ca", "hse06_gap_eV": 1.17, "r2scan_rvv10_gap_without_spin_orbit_coupling_eV": 1.15, "spin_orbit_coupling_included": true, "bare_ionisation_energy_eV": 3.86, "bare_electron_affinity_eV": 2.68}, "film": {"formula": "HgCdTe2", "space_group": "P-4m2", "lattice_lengths_A": [4.609, 4.609, 6.555], "face": "(100)", "cells_in_the_ending": 1, "outer_planes_before_relaxing": "CdTe, HgTe at 2.3 Å", "on_the_relaxed_bare_face": "each element's outermost atom lies at a depth of 0.0 Å for Te, 0.9 Å for Cd and 2.4 Å for Hg", "note": "The lattice lengths are the unstrained crystal's, and the bare levels the strained film's.", "hse06_gap_eV": 0.43, "r2scan_rvv10_gap_without_spin_orbit_coupling_eV": 0.29, "spin_orbit_coupling_included": true, "bare_ionisation_energy_eV": 5.08, "bare_electron_affinity_eV": 4.65}, "fit": "4 cells of HgCdTe₂(100) on 3 of CaMg₂Sb₂(10-11), with [010] along [2-1-1-3], in 119.3 Å² and 185 atoms; the film is strained by +3.9% and −5.0% in the plane and −0.1% along its normal", "values": {"valence_offset_eV": -0.76, "conduction_offset_eV": -1.5, "work_of_separation_J_per_m2": 0.36, "shortest_distance_across_A": 2.84, "interface_dipole_eV": 0.47, "alignment": "a broken gap (type III), with the lower conduction edge in HgCdTe₂ and the higher valence edge in CaMg₂Sb₂"}, "standard_errors": {"work_of_separation_J_per_m2": 0.01, "valence_offset_eV": 0.26, "conduction_offset_eV": 0.26, "interface_dipole_eV": 0.31, "shortest_distance_across_A": 0.02}, "definitions": {"valence_offset_eV": "The film's valence edge less the substrate's.", "conduction_offset_eV": "The film's conduction edge less the substrate's.", "work_of_separation_J_per_m2": "The energy to part the interface into two relaxed slabs, with the film still strained.", "shortest_distance_across_A": "The shortest distance between an atom of the substrate and one of the film.", "interface_dipole_eV": "How far joining raises the film's levels against the substrate's, from where a common vacuum level puts them.", "standard_errors": "Rough allowances for tied endings, a field in a slab, charge in r²SCAN's bands or a semimetal's gap on the k-mesh. They aren't statistical, and leave out the method's own error."}, "search": ["the learned potential PET-MAD, with D3's dispersion, relaxed 32 placings of 2 pairs of endings, and has a work of separation of 0.42 J/m² for this one", "CaMg₂Sb₂ ends, before relaxing and in one cell of its face, in Mg, Sb at 0.7 Å, Ca at 1.1 Å, Sb at 1.4 Å", "HgCdTe₂ ends, before relaxing and in one cell of its face, in CdTe, HgTe at 2.3 Å", "HgCdTe₂'s indices are on its ordered cell's axes, and its (100) is the (110) face of its parent zincblende"], "other_endings": ["in the same DFT with HgCdTe₂ ending in HgTe, CdTe at 2.3 Å, which ranks 0.02 J/m² behind: valence offset −0.42 eV, conduction offset −1.16 eV, dipole +0.95 eV and work of separation 0.34 J/m², with a bare ionisation energy of 5.22 eV for HgCdTe₂ and Te–Mg nearest across (its joined cell's furthest atom, of Hg, moved 1.08 Å; less sure, for charge in r²SCAN's own bands)", "another pair of endings ties with the first, in this ranking or in the potential's alone, so its values could have come first"], "bonding": "shortest distance across 2.84 Å (Te–Mg, the film's atom first); contacts within 1.17 times their covalent radii and 0.7 Å of both atoms' shortest: Te–Mg 2.5 per nm² at 2.84–3.24 Å, Cd–Sb 1.7 per nm² at 2.90–2.94 Å, Te–Ca 1.7 per nm² at 3.22–3.42 Å", "structure": {"cell_A": [[2.326, 8.547, 0.0], [-13.955, 0.0, 0.0], [0.0, 0.0, 60.48]], "symbols": "Mg Sb Ca Sb Mg Mg Sb Ca Sb Mg Mg Sb Ca Sb Mg Mg Sb Ca Sb Mg Mg Sb Ca Sb Mg Mg Sb Ca Sb Mg Mg Sb Ca Sb Mg Mg Sb Ca Sb Mg Mg Sb Ca Sb Mg Mg Sb Ca Sb Mg Mg Sb Ca Sb Mg Mg Sb Ca Sb Mg Mg Sb Ca Sb Mg Mg Sb Ca Sb Mg Mg Sb Ca Sb Mg Mg Sb Ca Sb Mg Mg Sb Ca Sb Mg Mg Sb Ca Sb Mg Mg Sb Ca Sb Mg Mg Sb Ca Sb Mg Mg Sb Ca Sb Mg Hg Te Cd Te Hg Te Cd Te Hg Te Cd Te Hg Te Cd Te Hg Te Cd Te Hg Te Cd Te Hg Te Cd Te Hg Te Cd Te Hg Te Cd Te Hg Te Cd Te Hg Te Cd Te Hg Te Cd Te Hg Te Cd Te Hg Te Cd Te Hg Te Cd Te Hg Te Cd Te Hg Te Cd Te Hg Te Cd Te Hg Te Cd Te Hg Te Cd Te", "substrate_atoms": 105, "positions_from_the_learned_potential_A": [[-9.3, 2.03, 7.13], [-6.98, 3.49, 7.49], [-9.3, 5.76, 7.97], [-6.98, 7.97, 8.06], [-6.98, 0.82, 8.93], [-6.98, 3.86, 10.33], [-9.3, 5.33, 11.11], [-6.98, 7.62, 11.37], [-6.98, 1.32, 11.72], [-9.3, 2.77, 12.47], [-9.3, 5.78, 13.9], [-6.98, 7.23, 14.65], [-6.98, 0.95, 14.96], [-9.3, 3.22, 15.27], [-6.98, 4.67, 16.02], [-6.98, 7.68, 17.45], [-6.98, 0.58, 18.2], [-9.3, 2.85, 18.51], [-6.98, 5.12, 18.82], [-9.3, 6.57, 19.57], [-6.98, 1.03, 21.01], [-9.3, 2.48, 21.75], [-6.98, 4.75, 22.07], [-9.3, 7.02, 22.38], [-6.98, 8.47, 23.12], [-9.3, 2.93, 24.56], [-6.95, 4.38, 25.35], [-9.29, 6.63, 25.61], [-9.29, 0.39, 25.96], [-6.95, 1.83, 26.72], [-6.93, 4.91, 28.21], [-9.3, 6.35, 28.75], [-9.42, 0.09, 29.22], [-6.84, 2.3, 29.56], [-9.33, 3.88, 30.16], [-4.65, 2.03, 7.13], [-2.33, 3.49, 7.49], [-4.65, 5.76, 7.97], [-2.33, 7.97, 8.06], [-2.33, 0.82, 8.93], [-2.32, 3.86, 10.33], [-4.65, 5.33, 11.11], [-2.33, 7.62, 11.37], [-2.33, 1.32, 11.72], [-4.65, 2.77, 12.47], [-4.65, 5.78, 13.9], [-2.33, 7.23, 14.65], [-2.33, 0.95, 14.96], [-4.65, 3.22, 15.27], [-2.33, 4.67, 16.02], [-2.33, 7.68, 17.45], [-2.33, 0.58, 18.2], [-4.65, 2.85, 18.51], [-2.33, 5.12, 18.82], [-4.65, 6.57, 19.57], [-2.33, 1.03, 21.01], [-4.65, 2.48, 21.75], [-2.33, 4.75, 22.07], [-4.65, 7.02, 22.38], [-2.33, 8.47, 23.12], [-4.65, 2.93, 24.56], [-2.36, 4.42, 25.25], [-4.69, 6.67, 25.62], [-4.69, 0.31, 25.92], [-2.34, 1.77, 26.44], [-2.3, 4.8, 28.07], [-4.64, 6.28, 29.29], [-2.23, 8.46, 29.23], [-2.27, 2.1, 29.14], [-4.34, 3.59, 30.23], [-0.0, 2.03, 7.13], [-11.63, 3.49, 7.49], [-0.0, 5.76, 7.97], [-11.63, 7.97, 8.06], [-11.63, 0.82, 8.93], [-11.63, 3.86, 10.33], [-0.0, 5.33, 11.11], [-11.63, 7.62, 11.37], [-11.63, 1.32, 11.72], [0.0, 2.77, 12.47], [-0.0, 5.78, 13.9], [-11.63, 7.23, 14.65], [-11.63, 0.95, 14.96], [-0.0, 3.22, 15.27], [-11.63, 4.67, 16.02], [-11.63, 7.68, 17.45], [-11.63, 0.58, 18.2], [-0.0, 2.85, 18.51], [-11.63, 5.12, 18.82], [0.0, 6.57, 19.57], [-11.63, 1.03, 21.01], [0.0, 2.48, 21.75], [-11.63, 4.75, 22.07], [-0.0, 7.02, 22.38], [-11.63, 8.47, 23.12], [-0.0, 2.93, 24.56], [-11.63, 4.38, 25.23], [0.01, 6.6, 25.65], [0.04, 0.36, 25.86], [-11.63, 1.88, 26.72], [-11.61, 4.85, 28.05], [0.02, 6.22, 28.86], [-11.58, 8.49, 28.98], [-11.67, 2.34, 29.53], [-0.13, 3.66, 30.05], [-3.83, 3.89, 52.5], [-11.02, 8.52, 53.35], [-0.72, 0.46, 50.92], [-1.83, 3.09, 50.79], [-3.42, 3.71, 48.52], [-10.92, 8.46, 48.52], [-0.82, 0.47, 46.22], [-1.9, 3.09, 46.22], [-3.42, 3.71, 43.92], [-10.92, 8.46, 43.92], [-0.82, 0.47, 41.61], [-1.9, 3.09, 41.61], [-3.42, 3.71, 39.31], [-10.92, 8.46, 39.31], [-0.82, 0.47, 37.01], [-1.9, 3.09, 37.01], [-3.56, 3.98, 35.0], [-11.08, 8.33, 34.6], [-1.29, 1.21, 33.06], [-2.07, 3.78, 32.43], [-11.39, 1.76, 52.5], [-4.63, 6.38, 53.35], [-5.95, 6.87, 50.92], [-9.39, 0.95, 50.79], [-10.98, 1.57, 48.52], [-4.53, 6.32, 48.52], [-6.05, 6.88, 46.22], [-9.46, 0.95, 46.22], [-10.98, 1.57, 43.92], [-4.53, 6.32, 43.92], [-6.05, 6.88, 41.61], [-9.46, 0.95, 41.61], [-10.98, 1.57, 39.31], [-4.53, 6.32, 39.31], [-6.05, 6.88, 37.01], [-9.46, 0.95, 37.01], [-10.94, 1.04, 34.64], [-4.62, 6.46, 34.59], [-5.86, 6.48, 31.97], [-9.4, 0.5, 32.36], [-2.66, 8.17, 52.5], [-12.19, 4.25, 53.35], [0.45, 4.74, 50.92], [-0.66, 7.36, 50.79], [-2.26, 7.98, 48.52], [-12.09, 4.18, 48.52], [0.34, 4.74, 46.22], [-0.74, 7.36, 46.22], [-2.26, 7.98, 43.92], [-12.09, 4.18, 43.92], [0.34, 4.74, 41.61], [-0.74, 7.36, 41.61], [-2.26, 7.98, 39.31], [-12.09, 4.18, 39.31], [0.34, 4.74, 37.01], [-0.74, 7.36, 37.01], [-2.3, 8.03, 34.79], [-12.2, 3.99, 34.62], [0.05, 5.55, 33.13], [-0.95, 7.95, 32.29], [-10.22, 6.03, 52.5], [-5.79, 2.11, 53.35], [-7.11, 2.6, 50.92], [-8.22, 5.23, 50.79], [-9.82, 5.85, 48.52], [-5.69, 2.05, 48.52], [-7.22, 2.61, 46.22], [-8.3, 5.22, 46.22], [-9.82, 5.85, 43.92], [-5.69, 2.05, 43.92], [-7.22, 2.61, 41.61], [-8.3, 5.22, 41.61], [-9.82, 5.85, 39.31], [-5.69, 2.05, 39.31], [-7.22, 2.61, 37.01], [-8.3, 5.22, 37.01], [-9.88, 5.53, 34.72], [-5.65, 2.1, 34.73], [-7.28, 2.29, 32.48], [-8.23, 4.95, 32.52]], "relaxed_positions_A": [[-9.3, 2.03, 7.13], [-6.98, 3.49, 7.49], [-9.3, 5.76, 7.97], [-6.98, 7.97, 8.06], [-6.98, 0.82, 8.93], [-6.98, 3.86, 10.33], [-9.3, 5.33, 11.11], [-6.98, 7.62, 11.37], [-6.98, 1.32, 11.72], [-9.3, 2.77, 12.47], [-9.3, 5.78, 13.9], [-6.98, 7.23, 14.65], [-6.98, 0.95, 14.96], [-9.3, 3.22, 15.27], [-6.98, 4.67, 16.02], [-6.98, 7.68, 17.45], [-6.98, 0.58, 18.2], [-9.3, 2.85, 18.51], [-6.98, 5.12, 18.82], [-9.3, 6.57, 19.57], [-6.98, 1.03, 21.01], [-9.3, 2.48, 21.75], [-6.98, 4.75, 22.07], [-9.3, 7.02, 22.38], [-6.98, 8.47, 23.12], [-9.3, 2.93, 24.56], [-6.95, 4.38, 25.38], [-9.29, 6.63, 25.62], [-9.28, 0.39, 25.97], [-6.94, 1.82, 26.72], [-6.94, 4.92, 28.23], [-9.32, 6.33, 28.78], [-9.45, 0.06, 29.2], [-6.86, 2.28, 29.59], [-9.35, 3.87, 30.19], [-4.65, 2.03, 7.13], [-2.33, 3.49, 7.49], [-4.65, 5.76, 7.97], [-2.33, 7.97, 8.06], [-2.33, 0.82, 8.93], [-2.32, 3.86, 10.33], [-4.65, 5.33, 11.11], [-2.33, 7.62, 11.37], [-2.33, 1.32, 11.72], [-4.65, 2.77, 12.47], [-4.65, 5.78, 13.9], [-2.33, 7.23, 14.65], [-2.33, 0.95, 14.96], [-4.65, 3.22, 15.27], [-2.33, 4.67, 16.02], [-2.33, 7.68, 17.45], [-2.33, 0.58, 18.2], [-4.65, 2.85, 18.51], [-2.33, 5.12, 18.82], [-4.65, 6.57, 19.57], [-2.33, 1.03, 21.01], [-4.65, 2.48, 21.75], [-2.33, 4.75, 22.07], [-4.65, 7.02, 22.38], [-2.33, 8.47, 23.12], [-4.65, 2.93, 24.56], [-2.36, 4.41, 25.29], [-4.69, 6.66, 25.57], [-4.69, 0.31, 25.92], [-2.33, 1.76, 26.5], [-2.29, 4.81, 28.11], [-4.65, 6.29, 29.35], [-2.22, 8.48, 29.18], [-2.26, 2.11, 29.23], [-4.39, 3.59, 30.24], [-0.0, 2.03, 7.13], [-11.63, 3.49, 7.49], [-0.0, 5.76, 7.97], [-11.63, 7.97, 8.06], [-11.63, 0.82, 8.93], [-11.63, 3.86, 10.33], [-0.0, 5.33, 11.11], [-11.63, 7.62, 11.37], [-11.63, 1.32, 11.72], [0.0, 2.77, 12.47], [0.0, 5.78, 13.9], [-11.63, 7.23, 14.65], [-11.63, 0.95, 14.96], [0.0, 3.22, 15.27], [-11.63, 4.67, 16.02], [-11.63, 7.68, 17.45], [-11.63, 0.58, 18.2], [0.0, 2.85, 18.51], [-11.63, 5.12, 18.82], [0.0, 6.57, 19.57], [-11.63, 1.03, 21.01], [0.0, 2.48, 21.75], [-11.63, 4.75, 22.07], [0.0, 7.02, 22.38], [-11.63, 8.47, 23.12], [0.0, 2.93, 24.56], [-11.63, 4.38, 25.25], [0.01, 6.61, 25.64], [0.03, 0.36, 25.87], [-11.64, 1.87, 26.71], [-11.62, 4.85, 28.05], [0.02, 6.24, 28.9], [-11.58, 8.49, 28.98], [-11.65, 2.33, 29.53], [-0.08, 3.66, 30.05], [-3.84, 3.92, 52.53], [-11.03, 8.54, 53.39], [-0.73, 0.49, 50.95], [-1.84, 3.12, 50.82], [-3.43, 3.74, 48.56], [-10.94, 8.48, 48.55], [-0.83, 0.5, 46.25], [-1.91, 3.11, 46.25], [-3.43, 3.74, 43.95], [-10.94, 8.48, 43.95], [-0.83, 0.5, 41.64], [-1.91, 3.11, 41.65], [-3.43, 3.74, 39.34], [-10.94, 8.48, 39.34], [-0.83, 0.5, 37.04], [-1.91, 3.11, 37.04], [-3.56, 4.01, 35.0], [-11.1, 8.32, 34.65], [-1.32, 1.19, 33.1], [-2.08, 3.77, 32.5], [-11.4, 1.78, 52.53], [-4.64, 6.41, 53.39], [-5.96, 6.9, 50.95], [-9.4, 0.98, 50.82], [-10.99, 1.6, 48.56], [-4.54, 6.35, 48.55], [-6.07, 6.91, 46.25], [-9.47, 0.98, 46.25], [-10.99, 1.6, 43.95], [-4.54, 6.35, 43.95], [-6.07, 6.91, 41.64], [-9.47, 0.98, 41.65], [-10.99, 1.6, 39.34], [-4.54, 6.35, 39.34], [-6.07, 6.91, 37.04], [-9.47, 0.98, 37.04], [-10.92, 0.93, 34.64], [-4.62, 6.51, 34.64], [-5.83, 6.51, 31.99], [-9.38, 0.53, 32.38], [-2.68, 8.19, 52.53], [-12.2, 4.27, 53.39], [0.43, 4.76, 50.95], [-0.67, 7.39, 50.82], [-2.27, 8.01, 48.56], [-12.1, 4.21, 48.55], [0.33, 4.77, 46.25], [-0.75, 7.39, 46.25], [-2.27, 8.01, 43.95], [-12.1, 4.21, 43.95], [0.33, 4.77, 41.64], [-0.75, 7.39, 41.65], [-2.27, 8.01, 39.34], [-12.1, 4.21, 39.34], [0.33, 4.77, 37.04], [-0.75, 7.39, 37.04], [-2.26, 8.04, 34.76], [-12.2, 3.97, 34.69], [0.04, 5.52, 33.2], [-0.92, 7.91, 32.29], [-10.23, 6.06, 52.53], [-5.8, 2.13, 53.39], [-7.12, 2.62, 50.95], [-8.23, 5.25, 50.82], [-9.83, 5.87, 48.56], [-5.7, 2.07, 48.55], [-7.23, 2.63, 46.25], [-8.31, 5.25, 46.25], [-9.83, 5.87, 43.95], [-5.7, 2.07, 43.95], [-7.23, 2.63, 41.64], [-8.31, 5.25, 41.65], [-9.83, 5.87, 39.34], [-5.7, 2.07, 39.34], [-7.23, 2.63, 37.04], [-8.31, 5.25, 37.04], [-9.88, 5.49, 34.71], [-5.64, 2.11, 34.79], [-7.25, 2.32, 32.5], [-8.22, 4.98, 32.54]], "largest_force_eV_per_A": 0.023}, "notes_on_the_results": {"warnings": ["In r²SCAN's narrower gaps the two crystals' bands overlap, so charge that passes between them may make the offsets too small."]}, "run_times": ["structure search with the learned potential PET-MAD and D3 (185 atoms): 204 s on 16 vCPUs (Intel Xeon).", "r²SCAN+rVV10 potentials and edges of a bulk crystal in our DFT code, 2 runs (4 to 5 atoms): 4 to 6 s each on 16 vCPUs (AMD EPYC, Intel Xeon).", "HSE06 band edges of a bulk crystal in our DFT code, 2 runs (4 to 5 atoms): 7 to 8 s each on 16 vCPUs (AMD EPYC).", "r²SCAN+rVV10 relaxation of a slab in our DFT code, 5 runs (80 to 185 atoms): 89 to 1,803 s each on 16 vCPUs (AMD EPYC, Intel Xeon).", "r²SCAN+rVV10 single point of a slab in our DFT code, 5 runs (80 to 185 atoms): 75 to 1,618 s each on 16 vCPUs (AMD EPYC, Intel Xeon)."]}